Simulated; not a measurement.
{"formula": "LaPdF7", "space_group": "P2_1/c", "property": "Bader charges", "method": {"name": "r²SCAN, with Bader's analysis of the density", "program": "our DFT code", "known_error": "In our tests on over 100 crystals, our DFT code's and VASP's mean charges of an element differed by 0.01 e in the median, and by about 0.3 e at most, in perchlorates, where our DFT code's match a calculation with all the electrons."}, "notes": ["Sites are numbered by element in the order of the structure's list, and are given only where an element's atoms differ by 0.05 e or more.", "A Bader charge is not an oxidation state: in a salt it's usually smaller, and in an alloy it also counts how the atoms share the space.", "Our own script averages the atoms' charges, and gives any maximum of the density on a bond between two like atoms of a non-metal or metalloid to those atoms.", "The remaining notes are on the crystal's structure and ground state.", "In our tests on compounds of Rh, Ir, Pd, Pt or Au with oxygen or a halogen, the gap in r²SCAN was typically 30 to 50% narrower than HSE06's, which may itself be too wide."], "structure": {"cell": {"a": 9.208, "b": 5.572, "c": 12.336, "beta": 118.45}, "sites": [["La", "4e", 0.1903, 0.2375, 0.2635], ["Pd", "4e", 0.2736, 0.7439, 0.0421], ["F", "4e", 0.0379, 0.7432, 0.9531], ["F", "4e", 0.0379, 0.6121, 0.7291], ["F", "4e", 0.2619, 0.5674, 0.1707], ["F", "4e", 0.2796, 0.05, 0.4641], ["F", "4e", 0.2725, 0.0341, 0.1241], ["F", "4e", 0.2894, 0.5764, 0.4162], ["F", "4e", 0.4906, 0.2353, 0.3652]], "relaxed_in": "r²SCAN", "starting_structure": "a guess, made by putting other elements into another crystal's structure, and relaxing or resizing it with learned potentials"}, "values": {"mean_charges_e": {"La": 2.44, "Pd": 1.96, "F": -0.63}, "charges_of_unlike_sites_e": {"F1": -0.6, "F2": -0.77, "F3": -0.61, "F4": -0.61, "F5": -0.6, "F6": -0.6, "F7": -0.61}, "mean_basin_volumes_Å3": {"La": 17.8, "Pd": 10.3, "F": 15.0}}, "ground_state": {"method": "r²SCAN", "program": "our DFT code", "energy_above_hull_meV_per_atom": 0, "magnetic_order": "none"}, "notes_on_the_results": {"notes": ["The basins leave out 4% of the cell, where the density is under 0.001 electrons per bohr³."]}, "run_times": {"this_property": ["Our DFT code, r²SCAN single point with Bader charges (36 atoms, 72 k-points): 26 s on 16 vCPUs (AMD EPYC)."]}}